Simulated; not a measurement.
{"formula": "FrCr5Te8", "space_group": "C2/m", "property": "magnetic ground state among collinear orders", "method": {"name": "r²SCAN+rVV10", "program": "dft", "known_error": "On metals of V to Ni other than oxides and halides in our tests, it told rightly whether a magnet has a net moment or is an antiferromagnet in 82 of 96, made strong magnets' net moments 14% too large on average, and gave moments to 13 of 22 that have no magnetic order."}, "notes": ["The moments are spins alone, and a site's is that within a sphere whose radius is about 0.4 of its atom's shortest bond.", "A label such as Cr1 counts that element's sites, in the structure's order.", "The values with spin–orbit coupling rest on a further run, with no atom moved and the spins started along c. All the others leave it out.", "The polarisation is averaged over about 0.1 eV.", "Moments that are too large can reverse the polarisation's sign, as they do in iron.", "Nearly all the compounds of Fr from which the hull is built are copies of like elements' compounds, so a missing competing phase is likelier than usual.", "In our tests, without rVV10, r²SCAN made most magnetic metals' net moments too large, a few by over half. A weak moment can be several times too large, and even a large one may not be real.", "r²SCAN's large moments on Cr made several metals' volumes over 5% too large in our tests."], "caution": "Some of these results are doubtful; see the notes after them.", "structure": {"cell": {"a": 20.507, "b": 3.999, "c": 9.754, "beta": 104.16}, "sites": [["Fr", "2a", 0, 0, 0], ["Cr", "2d", 0, 0.5, 0.5], ["Cr", "4i", 0.1604, 0, 0.4867], ["Cr", "4i", 0.2041, 0, 0.8315], ["Te", "4i", 0.0736, 0, 0.6575], ["Te", "4i", 0.2604, 0, 0.3413], ["Te", "4i", 0.3286, 0, 0.0082], ["Te", "4i", 0.4102, 0, 0.6661]], "relaxed_in": "r²SCAN+rVV10", "starting_structure": "a guess, made by putting other elements into another crystal's structure, with its cell estimated from like compounds, by learned potentials and a fit to DFT's volumes"}, "values": {"magnetic_order": "ferromagnetic", "kind_of_order_is_decided_in_this_method": true, "net_moment_μB_per_formula_unit": 15.0, "magnetisation_T": 0.45, "site_moments_μB": {"Cr1": 3.19, "Cr2": 3.19, "Cr3": 3.21, "Te1": -0.18, "Te2": -0.16, "Te3": -0.21, "Te4": -0.18}, "spin_polarisation_at_fermi_level_percent": 96, "with_spin_orbit": {"sizes_of_spin_moments_μB": {"Cr": 3.22, "Te": 0.18}, "net_spin_moment_μB_per_formula_unit": 15.19}, "without_it_on_the_same_k_points": {"sizes_of_spin_moments_μB": {"Cr": 3.2, "Te": 0.18}, "net_spin_moment_μB_per_formula_unit": 15.03}, "list_of_orders": [{"order": "parallel spins", "energy_meV_per_magnetic_atom": 0}, {"order": "spins opposed in none of the Cr2–Cr3 pairs at 3.26 Å, none of the Cr1–Cr2 pairs at 3.88 Å, none of the Cr3–Cr3 pairs at 3.91 Å, all of the Cr2–Cr2 pairs at 4.14 Å, none of the Cr1–Cr3 pairs at 5.04 Å and none of the Cr2–Cr3 pairs at 5.16 Å", "energy_meV_per_magnetic_atom": 12.6}, {"order": "spins opposed in all of the Cr2–Cr3 pairs at 3.26 Å, none of the Cr1–Cr2 pairs at 3.88 Å, none of the Cr3–Cr3 pairs at 3.91 Å, all of the Cr2–Cr2 pairs at 4.14 Å, all of the Cr1–Cr3 pairs at 5.04 Å and all of the Cr2–Cr3 pairs at 5.16 Å", "energy_meV_per_magnetic_atom": 18.5}]}, "ground_state": {"method": "r²SCAN+rVV10", "program": "dft", "energy_above_hull_meV_per_atom": 0}, "notes_on_the_results": {"notes": ["By their coarse meshes of k-points, the list's energies can be several meV off.", "This is the lowest state found from 28 collinear starts. The list's distances and energies, per Cr, are from rougher runs with fewer k-points, on the structure relaxed from parallel spins. With the two compared states relaxed and with the full k-points, the best other state lies 11.2 meV per Cr higher. The list leaves out further states, from +22 up.", "The minority spin has a gap of 0.89 eV, with the Fermi level within 0.05 eV of its lower edge."]}}